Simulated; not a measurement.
{"title": "Electromigration barriers: the divacancy in Ni2Al3", "crystal": {"formula": "Ni2Al3", "structure": "D513", "space group": "P-3m1 (164)", "r²SCAN conventional cell's edges in Å, and its angles": [4.006, 4.006, 4.866, 90.0, 90.0, 120.0]}, "method": "Plane-wave PAW DFT in our DFT code, in a periodic cell of 135 sites, at the perfect crystal's lattice at 0 K, with no spin–orbit coupling or zero-point energy. The learned potential PET-MAD proposed the starting structures, and gives none of the values. Structures and vibrations are r²SCAN's, without spin, with 0.25 eV of Gaussian smearing and k-points about 0.26 Å⁻¹ apart. Energies are single points on an interpolated mesh that is three times as fine, extrapolated from 0.15 eV of smearing to none, each with a search for lower electronic and magnetic states at 0.30 Å⁻¹. PBEsol and RPBE take those structures, scaled to their own volumes of the crystal. The smooth cutoff's middle is 480 eV in r²SCAN and 360 eV in the others. Each energy is corrected to zero pressure, by r²SCAN's stress and bulk modulus. The vibrations of form 3, the saddle of hop 4 and the saddle of hop 6 were run separately, in 42 minutes on an H100, and aren't among its listed runs.", "lab_check": "This method missed its lab check. The main method differed from the measured values of 12 energies of vacancies' formation and migration by 12% on average; 5 elements' activation energies of self-diffusion by 3% on average; 5 elements' diffusion coefficients at high temperatures by a factor of 6.9 on average (all too low); 7 tracers' activation energies in compounds by 27% on average (5 too high); and 4 tracers' diffusion coefficients in compounds by a factor of 110 on average (all too low). Those are in Al, Co, Cu, Mo, MoSi2, Ni2Si, Ni3Al, NiAl, TiAl and W, and we found no firm value for Ru, Rh or Ir. Only the compounds' tracers were outside our limits. Compounds were taken as exactly stoichiometric, though a slight excess of one element can move their energies by more than these misses.", "our_tests": "In r²SCAN, in five or six crystals of high symmetry, cells of over twice the size moved 24 single defects' formation energies by 2% on average (0.13 eV at most), and 10 vacancies' barriers by 2% (0.08 eV). One of those cells' 9 searches for an interstitial missed its lowest form, by 0.2 eV. Denser k-points moved such energies by under 1% on average, and prefactors by up to threefold. A second search, on another potential, repeated 20 of 20 defects' barriers, and VASP's single points differed on 13 by under 1% on average (0.04 eV at most). A search can still miss a lower form or route. ", "about": "As this defect travels it carries 1 Al atom the other way and 1 Ni atom the other way. A migration barrier is the highest saddle of the lowest route found on which the defect advances without end, over the lowest form that has the same atoms, which needn't lie on that route. How much it carries depends on its number too, so the activation energy adds its formation energy, with atoms taken from or given to the bulk. That is an effective energy at 300 °C, with the chemical potentials that the bulk's single defects set at the exact composition. Rates are from classical harmonic transition-state theory, with the forms in equilibrium with each other, and are poor for barriers under about 0.15 eV. All methods use r²SCAN's vibrations of all the free atoms, in which any mode under 1.0 THz counts as that, but for a saddle's unstable one. Diffusion is that of a walk on the listed hops. A hop with no prefactor of its own takes that of r²SCAN's limiting one, and a form with no vibrations of its own takes the entropy of r²SCAN's lowest. The walk's count of parallel paths can be threefold off. The temperatures stand for a working chip, an accelerated test and the hottest step in making its wiring, at zero pressure. The current's force isn't calculated here. Lengths are in Å, volumes in Å³, charges in e and moments in μB. Directions have three indices. Bader charges are rough, and are left out where the program found their basins unstable.", "search": {"about": "The potential tried hops of near atoms of either element into an empty site, and of two in a chain where one alone fell back. The defect had to stay within about 5 Å across, with at most three further misplaced atoms or empty sites. It sought no saddle over 7 eV. r²SCAN screened the likely hops by single points, and refined the lowest routes by climbing-image elastic bands.", "on the potential": {"forms": 364, "elastic bands": 769}, "in r²SCAN": {"single points": 46, "relaxations": 7, "elastic bands": 7}}, "effective formation energy of its lowest form, eV": {"r²SCAN": 3.14, "PBEsol": 3.1, "RPBE": 2.77, "spread": "0.37 eV, or 12% of their mean size"}, "binding energy of form 1 against its parts far apart (Al vacancy and Ni vacancy), in eV, positive if bound": {"r²SCAN": 0.7, "PBEsol": 0.6, "RPBE": 0.51}, "supercell": [[-6.009, -10.4079, 0.0], [-12.018, 0.0, 0.0], [0.0, 0.0, -14.5993]], "perfect crystal, in r²SCAN": {"Al": {"mean Bader charge": 1.83, "mean Bader volume": 7.0}, "Ni": {"mean Bader charge": -2.75, "mean Bader volume": 23.3}}, "forms, with energies over each method's lowest": [{"form": 1, "energy, eV": {"r²SCAN": 0.0, "PBEsol": 0.0, "RPBE": 0.0}, "in r²SCAN": {"parts": [{"part": "Al vacancy", "site's multiplicity and symmetry": "2, 3m.", "neighbours": {"Ni": "1 at 2.39, 3 at 2.57", "Al": "3 at 2.78, 3 at 2.80"}, "neighbours in the perfect cell": {"Ni": "1 at 2.42, 1 at 2.44, 3 at 2.52", "Al": "3 at 2.73, 3 at 2.88"}, "neighbours' mean Bader charges": {"Ni": -2.54, "Al": 1.71}}, {"part": "Ni vacancy", "neighbours": {"Al": "1 at 2.33, 3 at 2.40, 3 at 2.64", "Ni": "3 at 2.71"}, "neighbours in the perfect cell": {"Al": "4 at 2.42, 1 at 2.44, 3 at 2.52", "Ni": "3 at 2.72"}, "neighbours' mean Bader charges": {"Al": 1.7, "Ni": -3.12}}], "the parts' distances from each other": [2.44], "structure": {"elements, in order": "Al80Ni53", "positions": [[-12.0179, -6.9069, -9.783], [-9.9177, -5.8384, -7.9868], [-12.018, -6.8963, -4.9732], [-12.0182, -4.6256, -1.7178], [-10.0352, -5.7704, -3.1708], [-12.0181, -6.9339, 0.0049], [-12.0179, -4.6258, -11.3566], [-10.0361, -5.7701, -12.8719], [-7.9962, -6.9478, -9.7437], [-7.9947, -4.6161, -6.5708], [-6.009, -5.7784, -8.0237], [-8.0105, -6.9394, -4.8535], [-8.0208, -4.6297, -1.7115], [-6.009, -5.7761, -3.1529], [-8.0153, -6.9367, 0.0025], [-8.0076, -4.624, -11.4444], [-6.009, -5.7813, -12.8903], [-10.0427, -3.4856, -9.783], [-9.998, -1.1462, -6.5708], [-8.0082, -2.3108, -8.0232], [-10.0516, -3.4903, -4.9735], [-10.0228, -1.1619, -1.7115], [-8.0259, -2.3209, -3.1556], [-10.0191, -3.4716, 0.005], [-10.0112, -1.1536, -11.4445], [-8.0136, -2.3138, -12.8858], [-4.0215, -6.9476, -9.7437], [-4.0235, -4.6161, -6.5708], [-14.1181, -5.8383, -7.9868], [-4.0076, -6.9394, -4.8536], [-3.9974, -4.6296, -1.7114], [-14.0013, -5.7706, -3.1707], [-4.0028, -6.9367, 0.0024], [-4.0102, -4.624, -11.4444], [-13.9999, -5.7701, -12.8719], [-6.0089, -3.4726, -9.7254], [-6.009, -1.1564, -6.5746], [-4.0097, -2.3108, -8.0232], [-6.0091, -3.4675, -4.8502], [-6.0091, -1.1565, -1.7163], [-3.9922, -2.3208, -3.1556], [-6.009, -3.4695, -0.0039], [-6.009, -1.1566, -11.4422], [-4.0045, -2.3138, -12.8858], [-8.0148, 0.0015, -9.7253], [-14.0214, -8.1149, -6.5708], [-12.018, -9.2559, -8.0232], [-8.0105, -0.0008, -4.8502], [-14.0201, -8.0855, -1.7115], [-12.018, -9.2354, -3.1556], [-8.0122, 0.0001, -0.0039], [-14.0216, -8.0998, -11.4444], [-12.0181, -9.2498, -12.8858], [-1.975, -3.4855, -9.783], [-2.0201, -1.1461, -6.5708], [-12.018, -2.2007, -7.9868], [-1.9668, -3.4901, -4.9735], [-1.9953, -1.1619, -1.7115], [-12.0181, -2.3356, -3.1706], [-1.999, -3.4716, 0.005], [-2.0067, -1.1536, -11.4445], [-12.018, -2.3371, -12.8719], [-4.0031, 0.0014, -9.7253], [-10.0147, -8.1149, -6.5708], [-8.0152, -9.2534, -8.0237], [-4.0076, -0.0008, -4.8502], [-10.016, -8.0854, -1.7115], [-8.0172, -9.2544, -3.1529], [-4.0059, 0.0001, -0.0039], [-10.0144, -8.0999, -11.4445], [-8.0128, -9.2519, -12.8903], [0.0001, 0.018, -9.7437], [-6.009, -8.095, -6.5788], [-16.0207, -9.2534, -8.0237], [-0.0001, 0.002, -4.8535], [-6.0091, -8.095, -1.7113], [-16.0189, -9.2544, -3.1529], [-0.0001, -0.0037, 0.0024], [-6.009, -8.0951, -11.4464], [-16.0233, -9.2519, -12.8903], [-9.9677, -5.8095, -5.5874], [-12.0185, -4.6252, -4.1866], [-10.0172, -5.7809, -0.712], [-12.018, -4.6258, -13.8733], [-10.0066, -5.7873, -10.4098], [-8.0325, -4.6199, -9.0204], [-6.0091, -5.7822, -5.5741], [-8.0183, -4.6181, -4.1512], [-6.0091, -5.7831, -0.7113], [-8.0156, -4.6264, -13.8835], [-6.0089, -5.7816, -10.45], [-10.02, -1.1777, -9.0204], [-8.013, -2.3134, -5.5773], [-10.0115, -1.1656, -4.1513], [-8.0135, -2.3138, -0.7095], [-10.0173, -1.1592, -13.8835], [-8.0103, -2.312, -10.4443], [-3.9853, -4.6197, -9.0203], [-14.0681, -5.8093, -5.5873], [-3.9997, -4.618, -4.1512], [-14.0189, -5.7809, -0.7119], [-4.0025, -4.6264, -13.8834], [-14.0289, -5.787, -10.4099], [-6.009, -1.1566, -9.0175], [-4.0052, -2.3133, -5.5772], [-6.0091, -1.1564, -4.1508], [-4.0045, -2.3138, -0.7094], [-6.009, -1.1565, -13.8875], [-4.0076, -2.312, -10.4443], [-14.0055, -8.0803, -9.0203], [-12.018, -9.2504, -5.5772], [-14.0113, -8.0933, -4.1512], [-12.018, -9.2498, -0.7095], [-14.0198, -8.0917, -13.8835], [-12.018, -9.2538, -10.4443], [-1.9977, -1.1776, -9.0205], [-12.0181, -2.2581, -5.5873], [-2.0065, -1.1656, -4.1512], [-12.0181, -2.3153, -0.7118], [-2.0008, -1.1592, -13.8835], [-12.0178, -2.3031, -10.4101], [-10.0305, -8.0803, -9.0204], [-8.012, -9.2513, -5.5741], [-10.0248, -8.0933, -4.1513], [-8.0113, -9.2509, -0.7113], [-10.0163, -8.0917, -13.8835], [-8.0125, -9.2519, -10.45], [-6.0089, -8.0951, -9.0219], [-16.024, -9.2514, -5.5741], [-6.009, -8.0949, -4.1525], [-16.0248, -9.251, -0.7113], [-6.0091, -8.095, -13.8854], [-16.0234, -9.2518, -10.45]]}}}, {"form": 2, "energy, eV": {"r²SCAN": 0.43, "PBEsol": 0.3, "RPBE": 0.33}, "in r²SCAN": {"parts": [{"part": "Al vacancy", "site's multiplicity and symmetry": "2, 3m."}, "Ni vacancy"], "the parts' distances from each other": [2.52]}}, {"form": 3, "energy, eV": {"r²SCAN": 0.48, "PBEsol": 0.18, "RPBE": 0.29}, "in r²SCAN": {"parts": ["Ni vacancy", "Ni vacancy", {"part": "Ni on Al's site", "site's multiplicity and symmetry": "2, 3m."}], "the parts' distances from each other, from an antisite's lattice site": [4.15, 2.44, 2.52], "its vibrations' entropy over form 1's, with thermal expansion, in k": 2.2}}, {"form": 4, "energy, eV": {"r²SCAN": 0.54, "PBEsol": 0.47, "RPBE": 0.4}, "in r²SCAN": {"parts": [{"part": "Al vacancy", "site's multiplicity and symmetry": "1, -3m."}, "Ni vacancy"], "the parts' distances from each other": [2.42]}}, {"form": 5, "energy, eV": {"r²SCAN": 0.75, "PBEsol": 0.64, "RPBE": 0.64}, "in r²SCAN": {"parts": [{"part": "Al vacancy", "site's multiplicity and symmetry": "2, 3m."}, "Ni vacancy", "Ni vacancy", {"part": "Ni interstitial", "neighbours": {"Al": "1 at 2.40, 1 at 2.44, 1 at 2.45, 3 at 2.47, 1 at 2.49", "Ni": "3 at 2.77, 1 at 2.85"}}], "the parts' distances from each other": [2.44, 2.52, 2.55, 4.15, 2.97, 2.96]}}, {"form": 6, "energy, eV": {"r²SCAN": 1.28, "PBEsol": 1.03, "RPBE": 1.06}, "in r²SCAN": {"parts": ["Ni vacancy", "Ni vacancy", {"part": "Ni on Al's site", "site's multiplicity and symmetry": "1, -3m."}], "the parts' distances from each other, from an antisite's lattice site": [4.84, 2.42, 2.42]}}, {"form": 7, "energy, eV": {"r²SCAN": 1.38, "PBEsol": 1.1, "RPBE": 1.14}, "in r²SCAN": {"parts": ["Ni vacancy", "Ni vacancy", {"part": "Ni on Al's site", "site's multiplicity and symmetry": "1, -3m."}], "the parts' distances from each other, from an antisite's lattice site": [2.72, 2.42, 2.42]}}], "hops, with energies likewise": [{"hop": 1, "from form": 1, "to form": 2, "moves": ["Al goes 2.73 Å along about ⟨-111⟩, from Al's site to Al's site"], "saddle, eV": {"r²SCAN": 1.15, "PBEsol": 0.85, "RPBE": 0.87}}, {"hop": 2, "from form": 4, "to form": 2, "moves": ["Al goes 2.77 Å along about ⟨-111⟩, from Al's site to Al's site"], "saddle, eV": {"r²SCAN": 1.24, "PBEsol": 1.02, "RPBE": 0.97}}, {"hop": 3, "from form": 3, "to form": 1, "moves": ["Ni goes 2.54 Å along about ⟨2-21⟩, from Al's site to Ni's site"], "saddle, eV": {"r²SCAN": 1.39, "PBEsol": 1.22, "RPBE": 1.15}}, {"hop": 4, "from form": 5, "to form": 5, "moves": ["Al goes 2.67 Å along about ⟨211⟩, from Al's site to Al's site"], "saddle, eV": {"r²SCAN": 1.58, "PBEsol": 1.26, "RPBE": 1.26}, "r²SCAN Vineyard prefactor from form 1, THz": 630.0}, {"hop": 5, "from form": 4, "to form": 6, "moves": ["Ni goes 2.39 Å, from Ni's site to Al's site"], "saddle, eV": {"r²SCAN": 1.61, "PBEsol": 1.4, "RPBE": 1.33}, "r²SCAN Vineyard prefactor from form 1, THz": 66.0}, {"hop": 6, "from form": 4, "to form": 7, "moves": ["Ni goes 2.29 Å, from Ni's site to Al's site"], "saddle, eV": {"r²SCAN": 1.65, "PBEsol": 1.43, "RPBE": 1.34}, "r²SCAN Vineyard prefactor from form 1, THz": 140.0}, {"hop": 7, "from form": 5, "to form": 3, "moves": ["Ni goes 2.54 Å, from off the sites to Al's site"], "saddle, eV": {"r²SCAN": 1.66, "PBEsol": 1.45, "RPBE": 1.35}, "r²SCAN Vineyard prefactor from form 1, THz": 100.0}], "directions": {"in the basal plane": {"the hops in one period of r²SCAN's route, each in some orientation and sense": [5, 5, 2, 2, 5, 5, 2, 2], "limiting hop": {"r²SCAN": 5, "PBEsol": 5, "RPBE": 5}, "migration barrier, eV": {"r²SCAN": 1.61, "PBEsol": 1.4, "RPBE": 1.33, "spread": "0.28 eV, or 20% of their mean size"}, "form 1 isn't on this route, whose barrier from its own lowest form is, in eV": {"r²SCAN": 1.18, "PBEsol": 1.1, "RPBE": 0.99}, "activation energy, with its formation, eV": {"r²SCAN": 4.74, "PBEsol": 4.5, "RPBE": 4.1, "spread": "0.65 eV, or 15% of their mean size"}, "r²SCAN migration volume": -3.3, "rates": {"r²SCAN unstable mode, i THz": 3.0, "r²SCAN Vineyard prefactor from form 1, in the fixed cell, THz": 66.0, "prefactor with thermal expansion, as used, THz": 21.0, "log10 of the passages over one such saddle each way, per second, over the number of defects in the lowest form": {"100 °C": {"r²SCAN": -8.4, "PBEsol": -5.6, "RPBE": -4.6, "spread": 3.8}, "300 °C": {"r²SCAN": -0.8, "PBEsol": 1.0, "RPBE": 1.7, "spread": 2.5}, "400 °C": {"r²SCAN": 1.3, "PBEsol": 2.9, "RPBE": 3.4, "spread": 2.1}}}, "log10 of the defect's own diffusion coefficient at 300 °C, in cm²/s": {"r²SCAN": -15.7, "PBEsol": -14.1, "RPBE": -13.1}, "limiting saddle, in r²SCAN": {"moving atoms": [{"element": "Ni", "off the straight line": 0.31, "neighbours": {"Al": "2 at 2.39, 1 at 2.55, 1 at 2.73", "Ni": "2 at 2.47, 2 at 2.89"}, "Bader charge": -0.94, "Bader volume": 18.8}], "structure": {"elements, in order": "Al80Ni53", "positions": [[-12.018, -4.6115, -6.5499], [-10.0354, -5.8228, -8.0379], [-12.018, -6.9401, -4.8571], [-12.018, -4.6289, -1.7067], [-10.0144, -5.7825, -3.1578], [-12.018, -6.9333, -0.016], [-12.018, -4.7162, -11.3266], [-10.0341, -5.7582, -12.8856], [-7.9812, -6.9414, -9.7087], [-8.0199, -4.6285, -6.5781], [-6.009, -5.7774, -8.0157], [-8.0174, -6.9364, -4.8774], [-8.0101, -4.6219, -1.7077], [-6.009, -5.7798, -3.1569], [-8.0113, -6.9373, 0.0098], [-8.0237, -4.6371, -11.4346], [-6.009, -5.7788, -12.8802], [-10.0573, -3.5208, -9.7784], [-10.0034, -1.1533, -6.5734], [-8.0191, -2.3175, -8.0196], [-10.013, -3.4683, -4.8524], [-10.0128, -1.1547, -1.7097], [-8.0027, -2.3085, -3.1512], [-10.0172, -3.4735, -0.0012], [-10.015, -1.1629, -11.4408], [-8.031, -2.3234, -12.8825], [-4.0368, -6.9414, -9.7086], [-3.9981, -4.6285, -6.5781], [-14.0006, -5.8228, -8.0379], [-4.0006, -6.9364, -4.8774], [-4.0079, -4.6219, -1.7078], [-14.0216, -5.7826, -3.1578], [-4.0067, -6.9373, 0.01], [-3.9943, -4.6371, -11.4346], [-14.0019, -5.7582, -12.8855], [-6.009, -3.4917, -9.7215], [-6.009, -1.1098, -6.598], [-3.9988, -2.3175, -8.0196], [-6.009, -3.4647, -4.8857], [-6.009, -1.1386, -1.6916], [-4.0154, -2.3085, -3.1512], [-6.009, -3.451, 0.0228], [-6.009, -1.2416, -11.4386], [-3.987, -2.3234, -12.8825], [-7.9654, 0.0423, -9.7], [-14.0157, -8.1168, -6.5856], [-12.018, -9.1681, -8.1332], [-8.0077, 0.0042, -4.8691], [-14.0207, -8.0971, -1.7117], [-12.018, -9.2478, -3.1559], [-8.0139, 0.0091, 0.0207], [-14.141, -8.057, -11.469], [-12.0181, -9.1551, -12.8126], [-1.9607, -3.5209, -9.7784], [-2.0145, -1.1533, -6.5734], [-12.018, -2.2669, -8.0198], [-2.005, -3.4683, -4.8523], [-2.0052, -1.1547, -1.7097], [-12.018, -2.316, -3.1525], [-2.0009, -3.4735, -0.0012], [-2.003, -1.1629, -11.4408], [-12.018, -2.3617, -12.8705], [-4.0525, 0.0422, -9.6999], [-10.0203, -8.1168, -6.5856], [-8.0102, -9.2659, -8.0218], [-4.0103, 0.0042, -4.8692], [-10.0153, -8.0971, -1.7117], [-8.0118, -9.2481, -3.1562], [-4.0042, 0.0091, 0.0208], [-9.8951, -8.057, -11.469], [-7.9898, -9.2716, -12.8988], [0.0, -0.0039, -9.7342], [-6.009, -8.0995, -6.5803], [-16.0258, -9.2659, -8.0218], [0.0, -0.0039, -4.8701], [-6.009, -8.0909, -1.7104], [-16.0242, -9.2481, -3.1562], [0.0, -0.0081, -0.0023], [-6.009, -8.1023, -11.4431], [-16.0463, -9.2716, -12.8988], [-10.03, -5.7782, -5.5973], [-12.018, -4.6255, -4.1383], [-10.0097, -5.7841, -0.71], [-12.018, -4.6341, -13.8803], [-10.0229, -5.8558, -10.4448], [-8.0394, -4.623, -9.0145], [-6.009, -5.7833, -5.5803], [-8.0118, -4.6239, -4.1554], [-6.009, -5.7733, -0.7074], [-8.0113, -4.6221, -13.8839], [-6.009, -5.783, -10.4389], [-10.0241, -1.194, -9.0213], [-8.0105, -2.3083, -5.5778], [-10.0147, -1.1569, -4.151], [-8.0075, -2.3032, -0.7042], [-10.0178, -1.164, -13.8856], [-8.0053, -2.2889, -10.4383], [-3.9786, -4.623, -9.0145], [-14.0059, -5.7782, -5.5972], [-4.0063, -4.6239, -4.1554], [-14.0264, -5.7841, -0.7101], [-4.0067, -4.622, -13.884], [-14.013, -5.8559, -10.4447], [-6.009, -1.1784, -9.0198], [-4.0075, -2.3083, -5.5778], [-6.009, -1.1529, -4.1554], [-4.0105, -2.3032, -0.7042], [-6.0091, -1.1131, -13.8376], [-4.0128, -2.2889, -10.4383], [-14.0729, -8.0725, -9.0079], [-12.018, -9.2406, -5.5934], [-14.0215, -8.0916, -4.1582], [-12.018, -9.245, -0.6914], [-14.0254, -8.091, -13.8889], [-12.0181, -7.9399, -10.3705], [-1.9939, -1.1941, -9.0213], [-12.018, -2.322, -5.5871], [-2.0033, -1.1569, -4.151], [-12.018, -2.316, -0.7052], [-2.0002, -1.164, -13.8856], [-12.018, -2.3135, -10.4456], [-9.9631, -8.0726, -9.0079], [-8.0106, -9.2535, -5.5745], [-10.0146, -8.0916, -4.1582], [-8.0083, -9.2511, -0.7169], [-10.0107, -8.091, -13.8889], [-8.0181, -9.2742, -10.4492], [-6.009, -8.112, -9.0215], [-16.0254, -9.2535, -5.5745], [-6.009, -8.0926, -4.1554], [-16.0277, -9.2511, -0.7169], [-6.009, -8.0957, -13.8856], [-16.0179, -9.2742, -10.4493]]}}}, "along c": {"the hops in one period of r²SCAN's route, each in some orientation and sense": [7, 3, 1, 2, 5, 5, 2, 1, 3, 7, 4], "limiting hop": {"r²SCAN": 7, "PBEsol": 7, "RPBE": 7}, "migration barrier, eV": {"r²SCAN": 1.66, "PBEsol": 1.45, "RPBE": 1.35, "spread": "0.32 eV, or 21% of their mean size"}, "activation energy, with its formation, eV": {"r²SCAN": 4.8, "PBEsol": 4.54, "RPBE": 4.12, "spread": "0.68 eV, or 15% of their mean size"}, "r²SCAN migration volume": -2.0, "rates": {"r²SCAN unstable mode, i THz": 3.0, "r²SCAN Vineyard prefactor from form 1, in the fixed cell, THz": 100.0, "prefactor with thermal expansion, as used, THz": 51.0, "log10 of the passages over one such saddle each way, per second, over the number of defects in the lowest form": {"100 °C": {"r²SCAN": -8.7, "PBEsol": -5.8, "RPBE": -4.5, "spread": 4.2}, "300 °C": {"r²SCAN": -0.9, "PBEsol": 1.0, "RPBE": 1.9, "spread": 2.8}, "400 °C": {"r²SCAN": 1.3, "PBEsol": 2.9, "RPBE": 3.6, "spread": 2.3}}}, "log10 of the defect's own diffusion coefficient at 300 °C, in cm²/s": {"r²SCAN": -15.6, "PBEsol": -14.0, "RPBE": -13.0}, "limiting saddle, in r²SCAN": {"moving atoms": [{"element": "Ni", "off the straight line": 0.16, "neighbours": {"Al": "1 at 2.34, 1 at 2.37, 1 at 2.44, 1 at 2.74, 1 at 2.82, 1 at 2.93", "Ni": "1 at 2.48"}, "Bader charge": -1.26, "Bader volume": 22.1}], "structure": {"elements, in order": "Al80Ni53", "positions": [[-12.0291, -4.6463, -6.6016], [-9.9915, -5.7811, -8.0209], [-12.0188, -6.9376, -4.8726], [-12.0213, -4.6539, -1.6336], [-10.03, -5.7689, -3.1517], [-12.0228, -6.7945, 0.165], [-12.0293, -6.9572, -9.5571], [-9.9669, -5.7833, -12.8708], [-8.0091, -6.9423, -9.7478], [-8.0075, -4.6244, -6.5784], [-6.0181, -5.7849, -8.0263], [-8.013, -6.9411, -4.8707], [-7.998, -4.6266, -1.7163], [-6.0099, -5.7873, -3.163], [-8.0081, -6.9504, -0.0031], [-7.9837, -4.6285, -11.4399], [-6.0289, -5.7995, -12.9024], [-10.0386, -3.4784, -9.8531], [-10.0231, -1.1673, -6.5821], [-8.0273, -2.3218, -8.028], [-10.0187, -3.4759, -4.8708], [-10.0169, -1.1485, -1.7165], [-8.0133, -2.3147, -3.1558], [-10.0453, -3.4849, -0.0814], [-10.0166, -1.135, -11.4474], [-8.0167, -2.3115, -12.8919], [-3.9637, -6.9143, -9.6798], [-3.992, -4.6392, -6.5936], [-14.0198, -5.7653, -8.1069], [-4.0005, -6.9394, -4.8758], [-4.0235, -4.6274, -1.7207], [-14.0095, -5.7698, -3.165], [-4.0179, -6.9495, -0.0168], [-4.1132, -4.5771, -11.4533], [-14.105, -5.7546, -12.9314], [-6.0249, -3.4715, -9.7068], [-6.0084, -1.1795, -6.5773], [-3.9873, -2.3206, -8.0257], [-6.0082, -3.4713, -4.8671], [-6.0115, -1.1463, -1.7075], [-4.005, -2.3157, -3.1564], [-6.0135, -3.4764, 0.0133], [-6.004, -1.1719, -11.4421], [-4.0009, -2.2901, -12.903], [-8.0073, -0.0155, -9.7516], [-14.0169, -8.0747, -6.5858], [-12.011, -9.2896, -8.0091], [-8.0112, -0.003, -4.8746], [-14.0032, -8.0782, -1.7085], [-12.0194, -9.2478, -3.1502], [-8.0126, 0.0061, -0.0028], [-13.9274, -8.0414, -11.4296], [-12.0101, -9.2843, -12.8912], [-1.9595, -3.5651, -9.8194], [-1.9923, -1.1678, -6.5833], [-12.0181, -2.3349, -8.0445], [-1.9983, -3.4777, -4.8748], [-1.9991, -1.1492, -1.7184], [-12.0168, -2.3482, -3.146], [-1.9762, -3.4849, -0.0923], [-2.0004, -1.1599, -11.4436], [-12.0198, -2.269, -12.8619], [-4.0032, -0.0177, -9.7436], [-10.0126, -8.0976, -6.5766], [-7.9999, -9.266, -8.0221], [-4.0045, -0.0049, -4.8706], [-10.0353, -8.0782, -1.7048], [-8.0193, -9.2491, -3.1559], [-4.007, 0.004, -0.0119], [-10.0626, -8.079, -11.4334], [-8.0331, -9.2472, -12.885], [0.0109, 0.0016, -9.7403], [-6.0057, -8.0982, -6.5802], [-16.0312, -9.2705, -8.0196], [0.0018, -0.0097, -4.8604], [-6.0108, -8.1039, -1.7144], [-16.0149, -9.2489, -3.1573], [-0.0002, 0.0116, 0.0163], [-6.0015, -8.1063, -11.4479], [-15.9894, -9.232, -12.8848], [-10.0148, -5.7851, -5.5838], [-12.0154, -4.6293, -4.1538], [-9.9944, -5.7892, -0.7076], [-10.0078, -5.7987, -10.4331], [-12.1148, -6.0029, -11.7293], [-8.0274, -4.6285, -9.027], [-6.0061, -5.785, -5.5848], [-8.0142, -4.6291, -4.1578], [-6.0103, -5.7815, -0.7151], [-8.0497, -4.619, -13.8849], [-5.9821, -5.7947, -10.4495], [-10.0108, -1.1658, -9.0291], [-8.0141, -2.3166, -5.5833], [-10.0146, -1.1639, -4.1573], [-8.0091, -2.3104, -0.7153], [-10.02, -1.1819, -13.8871], [-8.0138, -2.3173, -10.45], [-4.0069, -4.6128, -9.0381], [-14.0203, -5.7834, -5.5928], [-4.0078, -4.6266, -4.1652], [-14.0553, -5.7904, -0.7424], [-3.9814, -4.6176, -13.875], [-11.9821, -4.6327, -9.0664], [-6.0041, -1.1742, -9.0163], [-4.0019, -2.3189, -5.5822], [-6.0087, -1.1556, -4.1533], [-4.0119, -2.3137, -0.7185], [-6.0106, -1.1634, -13.8892], [-3.9856, -2.3416, -10.4503], [-14.0285, -8.1395, -9.0009], [-12.0162, -9.2558, -5.5759], [-14.0186, -8.099, -4.1592], [-12.0212, -9.2117, -0.6956], [-14.0099, -8.08, -13.8865], [-12.0161, -9.2531, -10.436], [-2.0027, -1.1751, -9.0272], [-12.017, -2.3244, -5.5904], [-2.0012, -1.1646, -4.1564], [-12.0177, -2.3006, -0.6901], [-1.9991, -1.1841, -13.8914], [-12.0308, -2.2903, -10.4547], [-9.9942, -8.1277, -9.0041], [-8.0067, -9.2582, -5.5767], [-10.0156, -8.0959, -4.1521], [-8.0077, -9.2583, -0.7184], [-10.0273, -8.0906, -13.8907], [-8.014, -9.2554, -10.4455], [-6.0055, -8.0943, -9.0248], [-16.0246, -9.2546, -5.5795], [-6.0073, -8.0968, -4.1532], [-16.0307, -9.259, -0.7189], [-6.0095, -8.096, -13.8907], [-15.9927, -9.2057, -10.4473]]}}}}, "for reference, copper's vacancy, calculated alike": {"migration barrier, eV": {"r²SCAN": 0.81, "PBEsol": 0.82, "RPBE": 0.69}, "activation energy, with its formation, eV": {"r²SCAN": 1.96, "PBEsol": 2.07, "RPBE": 1.68}}, "doubts": ["Some of these results are doubtful; see the notes after them."], "notes_on_the_results": {"doubts": ["The potential's search left paths untried or unsettled that might be lower."]}, "run_times": ["r²SCAN relaxation of the crystal, and its stresses in each functional, in our DFT code (5 atoms): 54 s on 16 vCPUs (AMD EPYC).", "r²SCAN relaxation in our DFT code (135 atoms): 12 s on 16 vCPUs (AMD EPYC).", "r²SCAN single point, with a search for lower electronic states, in our DFT code (135 atoms): 483 s on 16 vCPUs (AMD EPYC).", "PBEsol single point, with a search for lower electronic states, in our DFT code, 15 runs (133 to 135 atoms): 15 to 25 s each on one H200.", "RPBE single point, with a search for lower electronic states, in our DFT code, 15 runs (133 to 135 atoms): 15 to 25 s each on one H200.", "r²SCAN vibrations in our DFT code, 5 runs (133 to 135 atoms): 14 to 923 s each on one H200.", "search for forms and paths on a learned potential (133 atoms): 8,337 s on 16 vCPUs (AMD EPYC).", "r²SCAN single points on proposed structures in our DFT code, 8 runs (133 atoms): 11 to 22 s each on one H200.", "r²SCAN relaxation in our DFT code, 7 runs (133 atoms): 8 to 14 s each on one H200.", "r²SCAN climbing-image elastic band in our DFT code, 6 runs (133 atoms): 23 to 27 s each on one H200.", "r²SCAN climbing-image elastic band in our DFT code (133 atoms): 26 s on one H100.", "r²SCAN single point, with a search for lower electronic states, in our DFT code, 14 runs (133 atoms): 24 to 38 s each on one H200."]}